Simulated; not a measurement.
{"series": "Ordered monolayers: R–OH → RO* + ½ H₂; bare Pt(111); 4.28 molecules per nm²", "what_changes": "the tail", "about": "These values are gathered from the members' own records, and the series may have further members that aren't given here. A pair of members is compared in the methods that have both. The methods disagree on it if two put it in opposite orders, each by more than any stated margin, and it's otherwise too close to tell if one is within that margin. Signs are counted likewise. A percentage is null where the mean size is within the margin. Agreement between methods doesn't show that they're right.", "quantities": [{"quantity": "the energy of the equation, per molecule, in eV", "methods_and_checks": ["Plane-wave PAW DFT in VASP 6.6.1, at 0 K with no vibrations. rev-vdW-DF2 relaxed the structures, and r²SCAN+rVV10, optB88-vdW and BEEF-vdW are single points on those. These calculations missed our marks against measured monolayers, as their changes of work function are off by 69 to 87%, mostly too negative, and their energies are unchecked. A second, harder search of 55 random layers found a packing over 0.1 eV lower for 3 of them, by up to 0.3 eV (16%). It moved their changes of work function, which depend strongly on the packing, by about 0.14 eV (12%) on average, and by up to 1.6 eV."], "members": [{"member": "R = butyl", "rev-vdW-DF2": 0.12, "r²SCAN+rVV10": 0.04, "optB88-vdW": -0.04, "BEEF-vdW": 0.57}, {"member": "R = phenyl", "note": "This layer is overcrowded: in rev-vdW-DF2 that of 3.75 per nm², at -0.69 eV a molecule, is lower even per area. Not every molecule has a bond to the face, going by distances. A ring has leant over, and binds the metal through its own carbons, so its values are unlike an upright layer's, which in BEEF-vdW is often the lower. A run with spin in rev-vdW-DF2, on the relaxations' k-points, kept 0.7 μB a cell, which the values leave out.", "rev-vdW-DF2": -0.31, "r²SCAN+rVV10": -0.4, "optB88-vdW": -0.32, "BEEF-vdW": 0.27}, {"member": "R = octyl", "rev-vdW-DF2": -0.18, "r²SCAN+rVV10": -0.24, "optB88-vdW": -0.47, "BEEF-vdW": 0.22}, {"member": "R = dodecyl", "rev-vdW-DF2": -0.54, "r²SCAN+rVV10": -0.61, "optB88-vdW": -0.98, "BEEF-vdW": -0.1}, {"member": "R = octadecyl", "rev-vdW-DF2": -1.06, "r²SCAN+rVV10": -1.14, "optB88-vdW": -1.71, "BEEF-vdW": -0.54}], "agreement": {"margin": 0.1, "all methods": {"on_each_member's_sign": {"agree": 1, "disagree": 2, "too_close_to_tell": 2}, "on_each_pair's_order": {"agree": 9, "disagree": 1}}, "r²SCAN+rVV10 against rev-vdW-DF2": {"on_each_member's_sign": {"agree": 4, "disagree": 0, "too_close_to_tell": 1}, "on_each_pair's_order": {"agree": 10, "disagree": 0}, "mean_difference": -0.076, "mean_absolute_difference_as_percent_of_the_mean_size": 17.2, "mean_absolute_difference_in_changes_between_members_as_percent_of_their_mean_size": 2.6}, "optB88-vdW against rev-vdW-DF2": {"on_each_member's_sign": {"agree": 4, "disagree": 0, "too_close_to_tell": 1}, "on_each_pair's_order": {"agree": 9, "disagree": 1}, "mean_difference": -0.31, "mean_absolute_difference_as_percent_of_the_mean_size": 70.1, "mean_absolute_difference_in_changes_between_members_as_percent_of_their_mean_size": 57.4}, "BEEF-vdW against rev-vdW-DF2": {"on_each_member's_sign": {"agree": 2, "disagree": 2, "too_close_to_tell": 1}, "on_each_pair's_order": {"agree": 9, "disagree": 0, "too_close_to_tell": 1}, "mean_difference": 0.478, "mean_absolute_difference_as_percent_of_the_mean_size": 108.1, "mean_absolute_difference_in_changes_between_members_as_percent_of_their_mean_size": 16.2}}}, {"quantity": "the change of work function, in eV", "methods_and_checks": ["Plane-wave PAW DFT in VASP 6.6.1, at 0 K with no vibrations. rev-vdW-DF2 relaxed the structures, and r²SCAN+rVV10, optB88-vdW and BEEF-vdW are single points on those. These calculations missed our marks against measured monolayers, as their changes of work function are off by 69 to 87%, mostly too negative, and their energies are unchecked. A second, harder search of 55 random layers found a packing over 0.1 eV lower for 3 of them, by up to 0.3 eV (16%). It moved their changes of work function, which depend strongly on the packing, by about 0.14 eV (12%) on average, and by up to 1.6 eV."], "members": [{"member": "R = butyl", "rev-vdW-DF2": -1.08, "r²SCAN+rVV10": -0.97, "optB88-vdW": -1.01, "BEEF-vdW": -0.87}, {"member": "R = phenyl", "note": "This layer is overcrowded: in rev-vdW-DF2 that of 3.75 per nm², at -0.69 eV a molecule, is lower even per area. Not every molecule has a bond to the face, going by distances. A ring has leant over, and binds the metal through its own carbons, so its values are unlike an upright layer's, which in BEEF-vdW is often the lower. A run with spin in rev-vdW-DF2, on the relaxations' k-points, kept 0.7 μB a cell, which the values leave out."}, {"member": "R = octyl", "rev-vdW-DF2": -1.41, "r²SCAN+rVV10": -1.33, "optB88-vdW": -1.34, "BEEF-vdW": -1.21}, {"member": "R = dodecyl", "rev-vdW-DF2": -1.06, "r²SCAN+rVV10": -0.94, "optB88-vdW": -1.01, "BEEF-vdW": -0.86}, {"member": "R = octadecyl", "rev-vdW-DF2": -1.11, "r²SCAN+rVV10": -0.98, "optB88-vdW": -1.04, "BEEF-vdW": -0.89}]}]}